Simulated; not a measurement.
{"property": "local vibrational modes of a defect", "host": "monoclinic HfO₂", "formula": "HfO2", "defect": "W on a site of Hf paired with an interstitial H", "symbol": "W_Hf–H_i", "charge": "-1", "space_group_of_the_host": "P2_1/c", "series": ["Local modes of an interstitial H paired with another defect, in monoclinic HfO₂", "Local modes of W_Hf–H_i in monoclinic HfO₂, by charge", "Local modes of W_Hf–H_i(-1) across hosts"], "method": "Every value is calculated by DFT, and not measured, in the plane-wave PAW program VASP 6.6.1, and is in the meta-GGA r²SCAN unless it's under another method's name. The cell has 96 sites, on the lattice of r²SCAN in our DFT code, with one mean-value k-point, a cutoff of 500 eV and the PAW files H_GW, Hf_sv_GW, O_GW_new and W_sv_GW. Its charge has a uniform background, and its forces no correction for that. Each run began with a rough one in PBEsol, from neutral atoms, whose mismatch in charge can set off a BRMIX warning there. The form and spin that it starts from were the lowest at this charge in HSE06, in a search of many sites, shapes and spins in our DFT code, on an earlier build, in which this charge is stable for some Fermi levels. That leaves out states whose carrier spreads into the host's bands. Such a search misses a lower form in about 4% of cases. r²SCAN relaxed that start, and moved the light atom (H#1) by ±0.02 Å along three axes. The other force constants began as the perfect supercell's in r²SCAN, with guessed springs for new bonds. Those that a local mode needs were then calculated, by further moves along it, until at least 95% of it lay along calculated moves. That analysis is by our own code. To compare methods, the screened hybrid HSE06 and the GGAs PBEsol and RPBE were each set to relax the defect in that cell, and to move it there along the highest of those modes, up to three (only the highest of a degenerate set), allowing for a small change in their shape. All keep that one lattice. Each method's own would change its values. A stretch's anharmonic levels solve Schrödinger's equation on r²SCAN's curve along that mode alone. That leaves out its coupling to bends, rotation and the neighbours' own motion, which matters most for H between two atoms or in a strong hydrogen bond. There is no dispersion term, spin–orbit coupling, temperature or zero-point expansion of the lattice.", "lab_check": "For modes of H, r²SCAN passed a check against 43 measured lines, mostly stretches, in Si, Ge, III–V and II–VI compounds and oxides. Taking the anharmonic fundamental where one is given, it was 3.3% off on average and 12% at worst, and its changes between defects in one host were 15% off, with the right sign in all 61 that were over 3%. Ten of those stretches have only a harmonic value, which was 5% too high on average. With the same anharmonic shifts, HSE06 was about 4% off (mostly too high), PBEsol 6% (mostly too low) and RPBE 3%. Over both H and heavier atoms, 45 isotope shifts were 4.6% off. Most of the measured lines were read in abstracts, reviews and tables, and no mode in a gap of the host's bands was among them.", "known_error": "In 95 defects in oxides, nitrides and other crystals with wide gaps, a cell of about twice this size changed local modes by 0.5% on average and 2.6% at most, but for one that relaxed otherwise. A 2×2×2 k-mesh changed those of about 120 defects by 0.2% on average and 3% at most. Harder PAW files at 950 eV changed 115 defects' modes by 0.5% on average and 7% at most. Moving every atom changed three defects' by at most 0.2%. A mode near a band's edge can count as local in one cell and not in another, and one can be missed if it's weakly localised, above all in a gap, or if it lies mostly on a displaced neighbour. Under 1,000 cm⁻¹ HSE06's values, which come from its forces, are now and then rough. ", "definitions": "A local mode here lies outside the perfect crystal's phonon bands (over 1% above their top, or in a gap and 2.5% clear of them), and has at least 30% of its kinetic energy on the light atoms and their neighbours. The defect's other atoms may have modes of their own, which are given apart, and only where they were calculated and lie over 2% above the bands. The point group is that of the atoms within about 3 Å of the defect, to 0.05 Å. Modes that it makes degenerate are given as one, at their mean, since the cell's shape and its k-points can split them, and can lower the point group too. Wavenumbers are harmonic unless they're called anharmonic, and are for each element's commonest isotope. Whether a mode shows in infrared absorption or Raman scattering isn't calculated. A light atom's force constants and own wavenumbers are with every other atom held, along its three principal axes, and aren't lines of a spectrum. Its quartiles are those of the wavenumbers among which its kinetic energy along that axis is shared once all atoms move. Inside the host's bands these are rough, since they rest mostly on the perfect crystal's force constants, and are no sharp lines. A small v is a vacancy.", "notes": ["RPBE has no values, as by our test it relaxed to another structure, or put the unpaired electrons elsewhere."], "structure_in_r²SCAN": {"shape": "One W lies on a 7-fold site of Hf, with 1 H at 1.65 Å and 7 O at 2.01 to 2.66 Å. One H lies between the sites, with 1 W at 1.65 Å and 6 O at 2.13 to 2.54 Å. Those two atoms are 1.65 Å apart.", "point_group": "C1", "atoms_Å": {"H#1": "0.000 0.000 0.000", "W#2": "-0.815 -0.138 1.427"}, "largest_force_left_eV/Å": 0.008}, "electrons_in_r²SCAN": {"net_spin_μB": 2, "moments_in_the_atoms'_spheres_μB": {"W#2": 1.55}, "least_gap_within_one_spin_at_the_k_point_eV": 1.49, "energies_of_other_net_spins_above_it_unrelaxed_eV": {"0 μB, with every electron paired (opposed spins weren't tried, and may lie lower)": 0.9, "4 μB": 4.28}}, "top_of_the_host's_phonon_bands_in_r²SCAN": "820 cm⁻¹, from the force constants of a perfect cell of 144 sites. Those lack the long-range field of the longest longitudinal optical waves, which may lie higher, or in a gap. Without that field a gap among the optical bands can also close, and a mode in it then isn't listed.", "local_modes": [{"r²SCAN_wavenumber_cm⁻¹": 2199, "degeneracy": 1, "lies": "168% above the host's phonon bands", "motion": "It mainly stretches W#2–H#1.", "shares_of_its_kinetic_energy": {"H#1": 0.99}, "moves_for_a_longest_of_1": {"H#1": "0.53 0.10 -0.84"}, "changes_of_bonds_with_those_moves": {"H#1–W#2": 1.0}, "isotopes_in_r²SCAN": [{"change": "D in place of H at H#1", "wavenumber_cm⁻¹": 1561, "shift_cm⁻¹": -638.7, "ratio_of_H's_to_D's": 1.409}], "anharmonic_in_r²SCAN": {"fundamental_cm⁻¹": 2156, "change_from_the_harmonic_%": -2.0, "first_overtone_cm⁻¹": 4269, "fundamental_with_D_cm⁻¹": 1539, "ratio_of_H's_to_D's": 1.401, "change_in_W#2–H#1_in_Å_and_energy_in_eV": ["-0.314 1.386", "-0.157 0.274", "0.000 0.000", "0.157 0.182", "0.314 0.608", "0.471 1.163"]}, "by_method_cm⁻¹": {"r²SCAN": 2199, "HSE06": 2212, "PBEsol": 2078}, "methods'_range_as_%_of_their_mean": 6.2}, {"r²SCAN_wavenumber_cm⁻¹": 1223, "degeneracy": 1, "lies": "49% above the host's phonon bands", "motion": "H#1 moves across its bond to W#2: a bend, or wag.", "shares_of_its_kinetic_energy": {"H#1": 0.96}, "moves_for_a_longest_of_1": {"H#1": "-0.43 0.89 -0.17"}, "isotopes_in_r²SCAN": [{"change": "D in place of H at H#1", "wavenumber_cm⁻¹": 888, "shift_cm⁻¹": -334.7, "ratio_of_H's_to_D's": 1.377}], "by_method_cm⁻¹": {"r²SCAN": 1223, "HSE06": 1232, "PBEsol": 1178}, "methods'_range_as_%_of_their_mean": 4.4}], "light_atoms_in_r²SCAN": [{"atom": "H#1", "neighbours_Å": {"W#2": 1.649}, "principal_axes": [{"axis": "-0.53 -0.10 0.84", "force_constant_eV/Å²": 17.8, "own_wavenumber_cm⁻¹": 2193, "quartiles_cm⁻¹": [2200, 2200, 2200]}, {"axis": "0.43 -0.89 0.17", "force_constant_eV/Å²": 5.35, "own_wavenumber_cm⁻¹": 1202, "quartiles_cm⁻¹": [1220, 1220, 1220]}, {"axis": "0.73 0.45 0.52", "force_constant_eV/Å²": 1.97, "own_wavenumber_cm⁻¹": 729, "quartiles_cm⁻¹": [730, 780, 800]}], "harmonic_zero_point_energy_saved_by_D_meV": 74}], "bonds_by_method_Å": {"H#1–W#2": {"r²SCAN": 1.649, "HSE06": 1.646, "PBEsol": 1.673}}, "host_crystal": {"primitive_cell_Å": ["5.1136 0.0000 -0.0068", "0.0000 5.1816 0.0000", "-0.8647 0.0000 5.2237"], "supercell_matrices": {"96 sites": [[0, 0, -2], [2, 0, 1], [-1, -2, 0]]}}, "run_times": ["r²SCAN relaxation, force constants and local modes, in VASP, in the small cell (97 atoms): 3,601 s on 32 vCPUs (AMD EPYC).", "HSE06 relaxation and displacements, in VASP, in the small cell (97 atoms): 16,338 s on 32 vCPUs (AMD EPYC).", "PBEsol relaxation and displacements, in VASP, in the small cell (97 atoms): 1,347 s on 32 vCPUs (AMD EPYC).", "RPBE relaxation and displacements, in VASP, in the small cell (97 atoms): 1,248 s on 32 vCPUs (AMD EPYC).", "r²SCAN single point at another spin, in VASP, in the small cell, begun again by direct minimisation as density mixing had failed (97 atoms): 1,456 s on 16 vCPUs (Intel Xeon).", "r²SCAN single point at another spin, in VASP, in the small cell (97 atoms): 225 s on 32 vCPUs (AMD EPYC)."]}